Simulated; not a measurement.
{"formula": "TlEu2S3", "space_group": "P-3m1", "property": "plasma frequency and Fermi velocity", "method": {"name": "r²SCAN+rVV10", "program": "The DFT code and BoltzTraP2 26.3.1", "known_error": "In our tests on 28 metals, its plasma frequencies missed the measured ones by 13% in the median and were mostly too high, most of all in the magnets Fe and FeSn, at 1.7 and 2.6 times the measured."}, "notes": ["BoltzTraP2 interpolated the bands from 624 irreducible k-points. The sums over the Fermi surface are at 300 K, without spin–orbit coupling. The plasma frequency is Drude's, unscreened. All electrons are taken to have one mean free path λ, which isn't calculated. Correlations that make electrons heavier are left out.", "These are the figures of the magnetic order that is given, and can change much with that order.", "The remaining notes are on the crystal's structure and ground state.", "r²SCAN can make the volume of a compound of divalent Eu 5% too small."], "caution": "Some of these results are doubtful; see the notes after them.", "values": {"plasma_frequency_eV": 0.65, "rms_fermi_velocity_1e5_m_per_s": 0.57, "resistivity_times_mean_free_path_1e-16_ohm_m2": 81.1, "lowest_plasma_frequency_eV": 0.04, "highest_plasma_frequency_eV": 0.79, "resistivity_times_mean_free_path_along_best_axis_1e-16_ohm_m2": 54.4, "resistivity_times_mean_free_path_along_worst_axis_1e-16_ohm_m2": null}, "structure": {"cell": {"a": 4.151, "c": 10.652}, "sites": [["Tl", "1a", 0, 0, 0], ["Eu", "2d", "1/3", "2/3", 0.3371], ["S", "1b", 0, 0, 0.5], ["S", "2d", "1/3", "2/3", 0.7958]], "relaxed_in": "r²SCAN+rVV10", "starting_structure": "a guess, made by putting other elements into another crystal's structure, and relaxing or resizing it with learned potentials"}, "ground_state": {"method": "r²SCAN+rVV10", "program": "dft", "energy_above_hull_meV_per_atom": 0, "magnetic_order": "antiferromagnetic", "kind_of_order_is_decided_in_this_method": false}, "notes_on_the_results": {"notes": ["The plasma frequency is 0.79 eV in the ab plane and 0.04 along c, with a root mean square of 0.65. On their own k-mesh, these sums have 1.33 states per eV and atom at the Fermi level.", "The resistivity times λ is 54.4 × 10⁻¹⁶ Ω m² in the ab plane and 5300 along c, with a harmonic mean of 81.1. A product of over 999 isn't given as a value, since it is only rough, and the k-mesh's noise can make it far too low.", "A plasma frequency under 0.2 eV may be mostly the k-mesh's noise.", "r²SCAN+rVV10 puts europium's filled 4f states too high, so the real crystal may be a semiconductor, with no Fermi surface.", "The remaining notes are on the crystal's structure and ground state.", "The magnetic order is undecided, since the lowest states are too close to rank with confidence.", "r²SCAN puts europium's filled 4f states too high, which often closes a gap. In that functional the crystal's electrons nearly fill whole bands, so the real one may well be a semiconductor.", "r²SCAN+rVV10 can choose the wrong magnetic order in a metal."]}, "run_times": {"this_property": ["r²SCAN+rVV10 single point with band energies, 7 runs (12 atoms, 288 k-points, spin-polarised): from 26 s (bands at 38 k-points) to 2.4 min (bands at 320 k-points) on 16 vCPUs (Intel Xeon), summing to 8.4 min.", "BoltzTraP2, band interpolation and Boltzmann transport, 4 runs (12 atoms, 16 bands): from 4 s (236 irreducible k-points) to 8 s (624 irreducible k-points) on 4 vCPUs (AMD EPYC), summing to 24 s.", "Together these used 2.3 vCPU-hours."]}}